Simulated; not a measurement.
{"formula": "FrGdS2", "space_group": "R-3m", "property": "band gap", "method": {"name": "HSE06, without phonons or spin–orbit coupling, but for the values that name the coupling", "program": "dft", "known_error": "In our tests on 150 semiconductors to which it gave 1 to 4 eV, HSE06 missed the measured gap by 0.3 eV on average, and was up to about 1 eV too narrow in ionic ones."}, "notes": ["Whether the gap is direct is judged in the zone of the magnetic cell, which is twice as large as the crystal's primitive cell and folds its bands.", "That is with the moments along c, and is only an estimate, since a magnet's band edges may be other states in the two methods.", "The remaining notes are on the crystal's structure and ground state.", "Nearly all the compounds of Fr from which the hull is built are copies of like elements' compounds, so a missing competing phase is likelier than usual.", "r²SCAN+rVV10 can choose the wrong magnetic order, or give one to a crystal that really has none."], "structure": {"cell": {"a": 4.12, "c": 24.533}, "sites": [["Fr", "3a", 0, 0, 0], ["Gd", "3b", 0, 0, 0.5], ["S", "6c", 0, 0, 0.2267]], "relaxed_in": "r²SCAN+rVV10", "starting_structure": "a guess, made by putting other elements into another crystal's structure, with its cell estimated from like compounds, by learned potentials and a fit to DFT's volumes"}, "values": {"band_gap_eV": 3.02, "gap_type": "indirect", "least_direct_gap_eV": 3.09, "band_gap_with_spin_orbit_eV": 2.93}, "ground_state": {"method": "r²SCAN+rVV10", "program": "dft", "energy_above_hull_meV_per_atom": 0, "band_gap_eV": 2.45, "band_gap_with_spin_orbit_eV": 2.37, "magnetic_order": "antiferromagnetic"}, "notes_on_the_results": {"notes": ["The gap with spin–orbit coupling is HSE06's, less the 0.09 eV that the coupling takes from the gap in r²SCAN+rVV10 on this structure."]}, "run_times": {"this_property": ["HSE06 single point with band energies (8 atoms, 30 k-points, bands at 3 k-points, spin-polarised): 21 s on 16 vCPUs (AMD EPYC)."]}}